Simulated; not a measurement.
{"material": "Fm-3m CaF₂(110) on I-42d ZnSnP₂(110)", "family": "junctions of semiconductors and insulators", "design": {"substrate": "ZnSnP2", "film": "CaF2", "fit": 1}, "method": "One abrupt interface between two stoichiometric slabs in vacuum, at 0 K, with the film strained to the substrate. Indices are on the axes of each space group's standard setting. Each crystal was relaxed beforehand in r²SCAN+rVV10 in VASP. The learned potential PET-MAD ranked its faces and endings, and with D3 chose the arrangement, and but for magnetic metals and some other magnets set the film's thinning and inner displacements and each slab's far face, which DFT holds as they are. r²SCAN+rVV10 in our DFT code (PAW, 480 eV, dipole correction) relaxed up to 6 Å on each side of the interface, and the same atoms of each slab alone, for up to three pairs of endings. The values are those of the pair with the highest work of separation less the cost of its two cuts, which is the potential's less what the bare slabs gain in DFT. Band edges are those of the unstrained bulk crystals in HSE06, plus any spin–orbit shift from r²SCAN in VASP, lined up by the atoms' potentials in each slab's middle, and followed to the interface along any field there.", "check_against_measurements": {"summary": "The valence offsets were compared with published measurements on 103 pairs, whatever face was measured, and the conduction offsets on 40, many of them derived from measured gaps. They were 0.91 and 0.93 eV off (root mean square). Half of the valence offsets were within 0.38 eV, but 19 missed by over 1 eV, and the worst by 3.9 eV. Sorted afterwards, those with a face that is said to be made neutral by a partly filled plane, or with a warning of a field, did no better than predicting no change, and those with a gap of over 6 eV were about 1.2 eV off. The work and the dipole are unchecked. About a fifth of the library was added after this comparison: most of its magnets, ordered alloys and semimetals, every crystal of over 24 atoms, and those with Pr, Nd or a noble gas.", "properties": {"valence offset": {"bar": "missed, with a mean error in a change of 0.92 eV, against a bar of 0.35 and 1.76 for predicting no change", "least_change_taken_as_resolved": "0.95 eV"}, "conduction offset": {"bar": "missed, with a mean error in a change of 0.70 eV, against a bar of 0.35 and 1.42 for predicting no change", "least_change_taken_as_resolved": "0.95 eV"}}}, "known_limit": "Our DFT code often warns that a k-mesh, which is shifted off Γ, lacks the crystal's symmetry. For 107 bulk crystals with that warning, the HSE06 gaps were within 0.1 eV of VASP's. Its effect on the slabs is untested.", "warnings": ["Nothing tests how far the two crystals would react in time, or whether this interface could be grown. Other faces, endings or oxygen contents can give very different values."], "substrate": {"formula": "ZnSnP2", "space_group": "I-42d", "lattice_lengths_A": [5.631, 5.631, 11.285], "face": "(110)", "cells_in_the_ending": 1, "outer_planes_before_relaxing": "ZnSnP₂, ZnSnP₂ at 2.1 Å", "on_the_relaxed_bare_face": "each element's outermost atom lies at a depth of 0.0 Å for P, 0.7 Å for Sn and 0.7 Å for Zn", "hse06_gap_eV": 1.72, "r2scan_rvv10_gap_without_spin_orbit_coupling_eV": 1.29, "spin_orbit_coupling_included": true, "bare_ionisation_energy_eV": 5.62, "bare_electron_affinity_eV": 3.9}, "film": {"formula": "CaF2", "space_group": "Fm-3m", "lattice_lengths_A": [5.427, 5.427, 5.427], "face": "(110)", "cells_in_the_ending": 1, "outer_planes_before_relaxing": "CaF₂, CaF₂ at 1.9 Å", "on_the_relaxed_bare_face": "each element's outermost atom lies at a depth of 0.0 Å for F and 0.2 Å for Ca", "note": "The lattice lengths are the unstrained crystal's, and the bare levels the strained film's.", "hse06_gap_eV": 9.49, "r2scan_rvv10_gap_without_spin_orbit_coupling_eV": 7.94, "spin_orbit_coupling_included": false, "bare_ionisation_energy_eV": 8.77, "bare_electron_affinity_eV": -0.72}, "fit": "2 cells of CaF₂(110) on 1 of ZnSnP₂(110), with [1-12] along [1-11], in 44.9 Å² and 108 atoms; the film is strained by +4.0% and +3.8% in the plane and −3.4% along its normal", "values": {"valence_offset_eV": -5.12, "conduction_offset_eV": 2.66, "work_of_separation_J_per_m2": 0.79, "shortest_distance_across_A": 2.13, "interface_dipole_eV": -1.97, "alignment": "straddling (type I), with the lower conduction edge in ZnSnP₂ and the higher valence edge in ZnSnP₂"}, "standard_errors": {}, "definitions": {"valence_offset_eV": "The film's valence edge less the substrate's.", "conduction_offset_eV": "The film's conduction edge less the substrate's.", "work_of_separation_J_per_m2": "The energy to part the interface into two relaxed slabs, with the film still strained.", "shortest_distance_across_A": "The shortest distance between an atom of the substrate and one of the film.", "interface_dipole_eV": "How far joining raises the film's levels against the substrate's, from where a common vacuum level puts them."}, "search": ["the learned potential PET-MAD, with D3's dispersion, relaxed 32 placings, and has a work of separation of 0.91 J/m² for this one", "ZnSnP₂ ends, before relaxing and in one cell of its face, in ZnSnP₂, ZnSnP₂ at 2.1 Å", "CaF₂ ends, before relaxing and in one cell of its face, in CaF₂, CaF₂ at 1.9 Å"], "other_endings": [], "bonding": "shortest distance across 2.13 Å (F–Sn, the film's atom first); contacts within 1.17 times their covalent radii and 0.7 Å of both atoms' shortest: F–Sn 2.2 per nm² at 2.13 Å, Ca–P 4.5 per nm² at 2.89–2.93 Å", "structure": {"cell_A": [[6.906, 0.0, 0.0], [-2.315, 6.506, 0.0], [0.0, 0.0, 56.0]], "symbols": "P Zn Sn P P Zn Sn P P Zn Sn P P Zn Sn P P Zn Sn P P Zn Sn P P Zn Sn P P Zn Sn P P Zn Sn P P Zn Sn P P Zn Sn P P Zn Sn P Ca F F Ca F F Ca F F Ca F F Ca F F Ca F F Ca F F Ca F F Ca F F Ca F F Ca F F Ca F F Ca F F Ca F F Ca F F Ca F F Ca F F Ca F F Ca F F Ca F F", "substrate_atoms": 48, "positions_from_the_learned_potential_A": [[5.89, 0.79, 7.52], [-0.83, 3.08, 8.11], [1.4, 6.22, 8.08], [1.23, 3.89, 7.46], [4.52, 3.98, 9.61], [2.24, 3.29, 9.55], [-2.28, 6.5, 9.67], [2.36, 0.92, 9.78], [1.2, 4.12, 11.57], [1.15, 6.5, 11.69], [5.74, 3.24, 11.68], [5.72, 0.73, 11.77], [2.25, 0.74, 13.58], [0.0, 0.0, 13.67], [2.3, 3.25, 13.67], [4.65, 4.14, 13.75], [5.8, 0.88, 15.57], [-1.16, 3.25, 15.66], [3.45, 0.0, 15.66], [1.09, 4.0, 15.74], [4.55, 4.0, 17.56], [2.3, 3.25, 17.65], [0.0, 0.0, 17.65], [2.35, 0.88, 17.73], [1.19, 4.14, 19.55], [3.45, 0.0, 19.64], [-1.16, 3.25, 19.64], [5.7, 0.74, 19.72], [2.25, 0.74, 21.54], [0.0, 0.0, 21.63], [2.3, 3.25, 21.63], [4.65, 4.14, 21.72], [5.8, 0.88, 23.53], [-1.16, 3.25, 23.62], [3.45, 0.0, 23.62], [1.09, 4.0, 23.71], [4.54, 4.0, 25.49], [2.3, 3.25, 25.62], [6.9, 0.01, 25.64], [2.35, 0.88, 25.69], [1.21, 4.15, 27.53], [3.4, 0.01, 27.64], [-1.14, 3.26, 27.56], [5.67, 0.75, 27.7], [2.32, 0.62, 29.61], [-2.2, 6.46, 29.5], [2.48, 3.03, 29.4], [4.7, 4.1, 29.64], [-1.77, 6.09, 48.36], [2.76, 0.46, 48.54], [0.64, 1.96, 48.54], [-0.61, 2.83, 46.78], [6.27, 0.41, 46.66], [-0.59, 5.26, 46.66], [-1.77, 6.09, 44.79], [2.83, 0.41, 44.84], [0.56, 2.01, 44.84], [-0.62, 2.84, 42.97], [6.28, 0.41, 42.97], [-0.6, 5.26, 42.97], [-1.77, 6.09, 41.12], [2.82, 0.41, 41.12], [0.56, 2.01, 41.12], [-0.62, 2.84, 39.27], [6.28, 0.41, 39.26], [-0.6, 5.26, 39.27], [-1.77, 6.09, 37.41], [2.82, 0.41, 37.41], [0.56, 2.01, 37.41], [-0.62, 2.84, 35.59], [6.29, 0.4, 35.47], [-0.59, 5.26, 35.54], [-1.74, 6.06, 33.67], [2.78, 0.46, 33.77], [0.56, 2.05, 33.55], [-0.74, 2.87, 31.91], [6.21, 0.45, 31.37], [-0.37, 5.09, 32.16], [2.84, 2.83, 48.36], [5.05, 3.72, 48.54], [2.94, 5.21, 48.54], [1.68, 6.09, 46.78], [1.66, 3.67, 46.66], [4.02, 2.0, 46.66], [2.84, 2.84, 44.79], [5.13, 3.66, 44.84], [2.86, 5.26, 44.84], [1.68, 6.09, 42.97], [1.67, 3.66, 42.97], [4.01, 2.01, 42.97], [2.84, 2.84, 41.12], [5.12, 3.66, 41.12], [2.85, 5.26, 41.12], [1.68, 6.09, 39.27], [1.67, 3.66, 39.26], [4.01, 2.01, 39.27], [2.84, 2.84, 37.41], [5.12, 3.66, 37.41], [2.85, 5.26, 37.41], [1.67, 6.09, 35.59], [1.67, 3.66, 35.51], [4.02, 2.0, 35.56], [2.86, 2.82, 33.72], [5.06, 3.68, 33.78], [2.82, 5.26, 33.55], [1.59, 6.21, 31.89], [1.66, 3.7, 31.23], [4.11, 1.96, 32.06]], "relaxed_positions_A": [[5.89, 0.79, 7.52], [-0.83, 3.08, 8.11], [1.4, 6.22, 8.08], [1.23, 3.89, 7.46], [4.52, 3.98, 9.61], [2.24, 3.29, 9.55], [-2.28, 6.5, 9.67], [2.36, 0.92, 9.78], [1.2, 4.12, 11.57], [1.15, 6.5, 11.69], [5.74, 3.24, 11.68], [5.72, 0.73, 11.77], [2.25, 0.74, 13.58], [0.0, 0.0, 13.67], [2.3, 3.25, 13.67], [4.65, 4.14, 13.75], [5.8, 0.88, 15.57], [-1.16, 3.25, 15.66], [3.45, 0.0, 15.66], [1.09, 4.0, 15.74], [4.55, 4.0, 17.56], [2.3, 3.25, 17.65], [0.0, 0.0, 17.65], [2.35, 0.88, 17.73], [1.19, 4.14, 19.55], [3.45, 0.0, 19.64], [-1.16, 3.25, 19.64], [5.7, 0.74, 19.72], [2.25, 0.74, 21.54], [0.0, 0.0, 21.63], [2.3, 3.25, 21.63], [4.65, 4.14, 21.72], [5.8, 0.88, 23.53], [-1.16, 3.25, 23.62], [3.45, 0.0, 23.62], [1.09, 4.0, 23.71], [4.55, 4.0, 25.5], [2.3, 3.25, 25.61], [6.89, 0.0, 25.63], [2.35, 0.88, 25.7], [1.22, 4.16, 27.54], [3.39, 0.02, 27.64], [-1.12, 3.27, 27.56], [5.66, 0.76, 27.71], [2.33, 0.62, 29.65], [-2.17, 6.45, 29.42], [2.53, 3.01, 29.36], [4.73, 4.11, 29.66], [-1.74, 6.09, 48.24], [2.78, 0.47, 48.42], [0.67, 1.96, 48.42], [-0.59, 2.84, 46.66], [6.3, 0.42, 46.54], [-0.57, 5.26, 46.54], [-1.75, 6.09, 44.67], [2.86, 0.41, 44.72], [0.59, 2.02, 44.72], [-0.59, 2.84, 42.85], [6.3, 0.42, 42.85], [-0.57, 5.27, 42.85], [-1.75, 6.09, 41.0], [2.85, 0.42, 41.0], [0.58, 2.01, 41.0], [-0.59, 2.84, 39.15], [6.3, 0.42, 39.14], [-0.57, 5.27, 39.14], [-1.75, 6.09, 37.29], [2.85, 0.42, 37.29], [0.58, 2.01, 37.29], [-0.59, 2.85, 35.45], [6.32, 0.41, 35.38], [-0.56, 5.26, 35.45], [-1.71, 6.07, 33.51], [2.8, 0.48, 33.68], [0.6, 2.07, 33.52], [-0.68, 2.83, 31.84], [6.31, 0.39, 31.46], [-0.25, 5.02, 32.15], [2.87, 2.84, 48.24], [5.08, 3.72, 48.42], [2.96, 5.21, 48.42], [1.71, 6.09, 46.66], [1.69, 3.67, 46.54], [4.04, 2.01, 46.54], [2.86, 2.84, 44.67], [5.15, 3.67, 44.72], [2.88, 5.27, 44.72], [1.71, 6.09, 42.85], [1.69, 3.67, 42.85], [4.04, 2.01, 42.85], [2.86, 2.84, 41.0], [5.15, 3.67, 41.0], [2.88, 5.27, 41.0], [1.71, 6.09, 39.15], [1.69, 3.67, 39.14], [4.04, 2.01, 39.14], [2.86, 2.84, 37.29], [5.15, 3.67, 37.29], [2.88, 5.27, 37.29], [1.7, 6.09, 35.45], [1.7, 3.66, 35.44], [4.05, 2.0, 35.47], [2.89, 2.82, 33.61], [5.07, 3.69, 33.69], [2.83, 5.24, 33.52], [1.67, 6.18, 31.83], [1.76, 3.67, 31.23], [4.21, 1.9, 32.03]], "largest_force_eV_per_A": 0.051}, "run_times": ["structure search with the learned potential PET-MAD and D3 (108 atoms): 237 s on 16 vCPUs (AMD EPYC).", "r²SCAN+rVV10 potentials and edges of a bulk crystal in our DFT code, 2 runs (3 to 8 atoms): 7 to 9 s each on 16 vCPUs (AMD EPYC, Intel Xeon).", "HSE06 band edges of a bulk crystal in our DFT code, 2 runs (3 to 8 atoms): 5 to 9 s each on 16 vCPUs (AMD EPYC, Intel Xeon).", "r²SCAN+rVV10 relaxation of a slab in our DFT code, 3 runs (48 to 108 atoms): 51 to 736 s each on 16 vCPUs (AMD EPYC, Intel Xeon).", "r²SCAN+rVV10 single point of a slab in our DFT code, 3 runs (48 to 108 atoms): 23 to 107 s each on 16 vCPUs (AMD EPYC)."]}